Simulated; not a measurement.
{"formula": "Zr3IrGa5", "space_group": "P-62m", "property": "Bader charges", "method": {"name": "r²SCAN, with Bader's analysis of the density", "program": "our DFT code", "known_error": "In our tests on over 100 crystals, our DFT code's and VASP's mean charges of an element differed by 0.01 e in the median, and by about 0.3 e at most, in perchlorates, where our DFT code's match a calculation with all the electrons."}, "notes": ["Sites are numbered by element in the order of the structure's list, and are given only where an element's atoms differ by 0.05 e or more.", "A Bader charge is not an oxidation state: in a salt it's usually smaller, and in an alloy it also counts how the atoms share the space.", "Our own script averages the atoms' charges, and gives any maximum of the density on a bond between two like atoms of a non-metal or metalloid to those atoms.", "Electrons between the atoms, as in an electride, count as an atom's unless the density has a maximum there.", "The values leave out spin–orbit coupling."], "structure": {"cell": {"a": 6.672, "c": 4.045}, "sites": [["Zr", "3f", 0.41, 0, 0], ["Ir", "1a", 0, 0, 0], ["Ga", "2d", "1/3", "2/3", 0.5], ["Ga", "3g", 0.7536, 0, 0.5]], "relaxed_in": "r²SCAN", "starting_structure": "a guess, made by putting other elements into another crystal's structure, and relaxing or resizing it with learned potentials"}, "values": {"mean_charges_e": {"Zr": 1.46, "Ir": -1.75, "Ga": -0.53}, "charges_of_unlike_sites_e": {"Ga1": -1.22, "Ga2": -0.07}, "mean_basin_volumes_Å3": {"Zr": 15.2, "Ir": 22.6, "Ga": 17.6}}, "ground_state": {"method": "r²SCAN", "program": "our DFT code", "energy_above_hull_meV_per_atom": 0, "magnetic_order": "none"}, "run_times": {"this_property": ["Our DFT code, r²SCAN single point with Bader charges (9 atoms, 768 k-points): 38 s on 4 vCPUs (AMD EPYC)."]}}